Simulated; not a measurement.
{"property": "wetting of a surface by a metal: the energies of its first pseudomorphic layers", "metal": "Ta", "substrate": "Au(100)", "series": ["Whole layers on Au(100), by the metal", "Whole layers of Ta, by the substrate"], "slab": "The slab was cut from the bulk crystal, and its lowest 2 atoms are held. Its cell has 9 atoms.", "method": "Plane-wave PAW DFT, with a dipole correction, a 17×17 k-mesh and 0.15 eV of Gaussian smearing, from which the energies are extrapolated to none. r²SCAN+rVV10 (cutoff 450 eV) chose the structures. PBEsol (420 eV), rev-vdW-DF2 (420 eV) and RPBE (420 eV) relaxed those again wherever they give a value, with no wider search. Each of these has its own lattice constant. In the DFT code each final energy had a search for lower electronic states with collinear spins, which doesn't try every magnetic order. There is no spin–orbit, zero-point or thermal term, and no vibrations were calculated. The free atom is in each method's lowest state, which needn't be the real atom's.", "search": "Each layer has one atom in the face's smallest cell. It was relaxed from each deep hollow of the best stack so far. Each method then relaxed the best again from a shifted start with no symmetry, while the other places may be saddles. The buried layer began as the first, with its atom and the substrate's top one swapped. The face's smallest cell allows nothing with a longer period, such as a slightly denser or looser layer, a dislocation, a ripple, or an alloy or antiferromagnetic order within a layer, any of which could lie lower. The clean face is unreconstructed too, which favours wetting where the real one reconstructs.", "definitions": "A layer's energy is the best stack's with it less the best without it, for each atom, over the unstrained bulk metal. If the first is negative, a whole layer is lower than large islands on this bare surface, so the metal wets it in equilibrium. If it's positive, this pseudomorphic layer alone doesn't wet.", "known_errors": "This method missed our own mark against measurements. In r²SCAN+rVV10 the first layer's sign gave the observed growth in 29 of 35 pairs, and wrongly said 'wets' in 1 and 'does not wet' in 5, while guessing that metals alone are wetted gets 29. Most of the latter misses are cobalt's. Real growth needn't be in equilibrium, and no nitride or carbide was among those pairs. On twelve of their own faces, metals' layers, which should be zero, were within 0.04 eV of it (about 1% of their cohesive energies). The smallest cell can hold a layer that isn't stable. Growing a stack layer by layer can miss a lower one. ", "doubts": ["Some of these results are doubtful; see the notes after them."], "layers'_energies_over_the_bulk_metal_eV": {"layer 1": {"r²SCAN+rVV10": 1.14, "PBEsol": 1.07, "rev-vdW-DF2": 1.13, "RPBE": 1.27}, "layer 2": {"r²SCAN+rVV10": -0.41, "PBEsol": -0.39, "rev-vdW-DF2": -0.4, "RPBE": -0.42}, "layer 3": {"r²SCAN+rVV10": 0.26, "PBEsol": 0.27, "rev-vdW-DF2": 0.26, "RPBE": 0.25}}, "agreement_on_the_sign": {"layer 1": "all 4 methods agree", "layer 2": "all 4 methods agree", "layer 3": "all 4 methods agree"}, "first_layer's_change_of_the_surface_energy_J_per_m2": {"r²SCAN+rVV10": 2.17, "PBEsol": 2.05, "rev-vdW-DF2": 2.11, "RPBE": 2.31}, "first_layer's_binding_against_free_atoms_eV": {"r²SCAN+rVV10": 7.17, "PBEsol": 7.86, "rev-vdW-DF2": 7.13, "RPBE": 6.2}, "first_layer_buried_under_the_substrate's_top_layer_over_lying_on_it_eV": {"r²SCAN+rVV10": -1.33, "PBEsol": -1.37, "rev-vdW-DF2": -1.36, "RPBE": -1.43}, "free_atom's_unpaired_electrons": {"r²SCAN+rVV10": 3.0, "PBEsol": 3.0, "rev-vdW-DF2": 3.0, "RPBE": 3.0}, "bulk_metal_cohesive_energy_eV": {"r²SCAN+rVV10": 8.31, "PBEsol": 8.93, "rev-vdW-DF2": 8.26, "RPBE": 7.48}, "in_r²SCAN+rVV10": {"surface_cell_ang": [[2.9, 0.0], [0.0, 2.9]], "bulk_metal": "bcc, with a = 3.294 Å", "principal_strains_of_the_layers_percent": {"against its own bcc (100)": [-12.0, -12.0], "against fcc (100) at the same volume per atom": [-1.2, -1.2]}, "clean_slab": {"work_function_eV": 5.17}, "with 1 layer": {"neighbours_beneath_from_the_first_layer_up": ["4 Au at 2.84 Å, and straight above Au at a depth of 4.07 Å"], "bader_charges_from_the_first_layer_up_e": [0.59], "Hirshfeld_moments_from_the_first_layer_up_muB": [0.0], "top_layer's_d_band_centre_within_-10_to_8_eV_of_the_Fermi_level_eV": 0.65, "work_function_eV": 4.97, "atoms_ang": ["Au 0.000 0.000 2.000", "Au 1.450 1.450 4.050", "Au 0.000 0.000 6.100", "Au 1.450 1.450 8.155", "Au 0.000 0.000 10.208", "Au 1.450 1.450 12.264", "Au 0.000 0.000 14.314", "Au 1.450 1.450 16.373", "Au 0.000 0.000 18.480", "Ta 1.450 1.450 20.443"]}, "with 2 layers": {"neighbours_beneath_from_the_first_layer_up": ["4 Au at 2.88 Å, and straight above Au at a depth of 4.12 Å", "4 Ta at 2.96 Å, and straight above Au at a depth of 4.16 Å"], "bader_charges_from_the_first_layer_up_e": [0.64, -0.05], "Hirshfeld_moments_from_the_first_layer_up_muB": [0.0, 0.0], "top_layer's_d_band_centre_within_-10_to_8_eV_of_the_Fermi_level_eV": 1.0, "work_function_eV": 4.99, "atoms_ang": ["Au 0.000 0.000 2.000", "Au 1.450 1.450 4.050", "Au 0.000 0.000 6.100", "Au 1.450 1.450 8.152", "Au 0.000 0.000 10.205", "Au 1.450 1.450 12.261", "Au 0.000 0.000 14.308", "Au 1.450 1.450 16.375", "Au 0.000 0.000 18.479", "Ta 1.450 1.450 20.499", "Ta 2.900 2.900 22.637"]}, "with 3 layers": {"neighbours_beneath_from_the_first_layer_up": ["4 Au at 2.87 Å, and straight above Au at a depth of 4.11 Å", "4 Ta at 3.04 Å, and straight above Au at a depth of 4.24 Å", "4 Ta at 2.95 Å, and straight above Ta at a depth of 4.36 Å"], "bader_charges_from_the_first_layer_up_e": [0.5, 0.28, -0.19], "Hirshfeld_moments_from_the_first_layer_up_muB": [0.0, 0.0, 0.0], "top_layer's_d_band_centre_within_-10_to_8_eV_of_the_Fermi_level_eV": 0.97, "work_function_eV": 4.87, "atoms_ang": ["Au 0.000 0.000 2.000", "Au 1.450 1.450 4.050", "Au 0.000 0.000 6.101", "Au 1.450 1.450 8.157", "Au 0.000 0.000 10.211", "Au 1.450 1.450 12.268", "Au 0.000 0.000 14.315", "Au 1.450 1.450 16.383", "Au 0.000 0.000 18.485", "Ta 1.450 1.450 20.490", "Ta 2.900 2.900 22.729", "Ta 4.349 4.349 24.854"]}, "with the buried layer": {"top_atoms_ang": ["Au 0.000 0.000 14.320", "Au 1.450 1.450 16.415", "Ta 0.000 0.000 18.399", "Au 1.450 1.450 20.340"]}}, "notes_on_the_results": {"doubts": ["With the stack of 2, a layer moved from r²SCAN+rVV10's structure by 0.4 Å in rev-vdW-DF2 and 0.4 Å in RPBE, so that energy is of another structure, which also affects any that is counted from it.", "With the stack of 3, a layer moved from r²SCAN+rVV10's structure by 0.3 Å in rev-vdW-DF2, so that energy is of another structure, which also affects any that is counted from it."]}, "run_times": ["r²SCAN+rVV10 relaxation of a bulk metal in the DFT code, 2 runs (1 atoms): 8 to 12 s each on 8 vCPUs (AMD EPYC).", "r²SCAN+rVV10 relaxation of a clean slab (9 atoms): 78 s on 16 vCPUs (AMD EPYC).", "r²SCAN+rVV10 relaxation of whole layers, with the search for lower states, in the DFT code, 8 runs (10 to 12 atoms): 180 to 463 s each on 8 vCPUs (AMD EPYC).", "r²SCAN+rVV10 relaxation of whole layers from a shifted start, with no symmetry, in the DFT code, 8 runs (10 to 12 atoms): 92 to 316 s each on 8 vCPUs (AMD EPYC).", "PBEsol relaxation of a bulk metal in the DFT code, 2 runs (1 atoms): 7 to 8 s each on 8 vCPUs (AMD EPYC).", "PBEsol relaxation of a clean slab (9 atoms): 11 s on 16 vCPUs (AMD EPYC).", "PBEsol relaxation of whole layers, with the search for lower states, in the DFT code, 4 runs (10 to 12 atoms): 66 to 134 s each on 8 vCPUs (AMD EPYC).", "PBEsol relaxation of whole layers from a shifted start, with no symmetry, in the DFT code, 4 runs (10 to 12 atoms): 50 to 96 s each on 8 vCPUs (AMD EPYC).", "rev-vdW-DF2 relaxation of a bulk metal in the DFT code, 2 runs (1 atoms): 7 to 11 s each on 8 vCPUs (AMD EPYC).", "rev-vdW-DF2 relaxation of a clean slab (9 atoms): 9 s on 16 vCPUs (AMD EPYC).", "rev-vdW-DF2 relaxation of whole layers, with the search for lower states, in the DFT code, 6 runs (10 to 12 atoms): 65 to 170 s each on 8 vCPUs (AMD EPYC).", "rev-vdW-DF2 relaxation of whole layers from a shifted start, with no symmetry, in the DFT code, 4 runs (10 to 12 atoms): 45 to 104 s each on 8 vCPUs (AMD EPYC).", "RPBE relaxation of a bulk metal in the DFT code, 2 runs (1 atoms): 7 to 9 s each on 8 vCPUs (AMD EPYC).", "RPBE relaxation of a clean slab (9 atoms): 8 s on 16 vCPUs (AMD EPYC).", "RPBE relaxation of whole layers, with the search for lower states, in the DFT code, 6 runs (10 to 12 atoms): 64 to 206 s each on 8 vCPUs (AMD EPYC).", "RPBE relaxation of whole layers from a shifted start, with no symmetry, in the DFT code, 4 runs (10 to 12 atoms): 44 to 99 s each on 8 vCPUs (AMD EPYC).", "r²SCAN+rVV10 single point of a clean slab, with the search for lower states, in the DFT code (9 atoms): 63 s on 16 vCPUs (AMD EPYC).", "r²SCAN+rVV10 states of a free atom in the DFT code (1 atoms): 49 s on 8 vCPUs (AMD EPYC).", "PBEsol single point of a clean slab, with the search for lower states, in the DFT code (9 atoms): 38 s on 16 vCPUs (AMD EPYC).", "PBEsol states of a free atom in the DFT code (1 atoms): 16 s on 8 vCPUs (AMD EPYC).", "rev-vdW-DF2 single point of a clean slab, with the search for lower states, in the DFT code (9 atoms): 39 s on 16 vCPUs (AMD EPYC).", "rev-vdW-DF2 states of a free atom in the DFT code (1 atoms): 31 s on 8 vCPUs (AMD EPYC).", "RPBE single point of a clean slab, with the search for lower states, in the DFT code (9 atoms): 40 s on 16 vCPUs (AMD EPYC).", "RPBE states of a free atom in the DFT code (1 atoms): 17 s on 8 vCPUs (AMD EPYC)."]}